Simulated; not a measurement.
{"material": "Pnma IrGe(101) on R3m InSe(0001)", "family": "metals on semiconductors and insulators", "design": {"substrate": "InSe R3m", "film": "IrGe", "fit": 1}, "method": "One abrupt interface between two stoichiometric slabs in vacuum, at 0 K, with the film strained to the substrate. Indices are on the axes of each space group's standard setting. Each crystal was relaxed beforehand in r²SCAN+rVV10 in VASP. The learned potential PET-MAD ranked its faces and endings, and with D3 chose the arrangement, and but for magnetic metals and some other magnets set the film's thinning and inner displacements and each slab's far face, which DFT holds as they are. r²SCAN+rVV10 in our DFT code (PAW, 480 eV, dipole correction) relaxed up to 6 Å on each side of the interface, and the same atoms of each slab alone, for up to three pairs of endings. The values are those of the pair with the highest work of separation less the cost of its two cuts, which is the potential's less what the bare slabs gain in DFT. Band edges are those of the unstrained bulk crystals in HSE06, plus any spin–orbit shift from r²SCAN in VASP, lined up by the atoms' potentials in each slab's middle, and followed to the interface along any field there.", "check_against_measurements": {"summary": "The barriers were compared with published measurements on 249 pairs, whatever face was measured and with a pair's two barriers related by its measured gap, and were 0.45 eV off for electrons and 0.53 for holes (root mean square), with the largest misses on wide gaps. Their differences between two substrates under one metal beat predicting none, though for electrons only narrowly without the gaps of over 5 eV, but those between two metals on one substrate didn't: they were 0.44 eV off against 0.38, though 70% of those measured at 0.2 eV or more had the right sign. The works were compared with those of 62 pairs, mostly from liquid drops on ceramics or glass and then raised by 28% (the median by which the solid metals' calculated surface energies exceed their liquids' measured surface tensions), and were 0.76 J/m² too high on average, most of all on nitrides, SiC and diamond, and their differences were worse than predicting none (1.04 against 0.54 J/m²). The dipole is unchecked. Where two metals' barriers were calculated to differ by 0.65 eV or more, the measured difference was typically a third of that, so a ranking of metals is the calculation's, and may not hold in real contacts. The 25 electron barriers that were calculated at 0.6 eV or less, with 1.5 eV or more for holes, were 0.5 eV too low on average. About a fifth of the library was added after this comparison: most of its magnets, ordered alloys and semimetals, every crystal of over 24 atoms, and those with Pr, Nd or a noble gas. Eleven electron barriers with those metals, seven of them Cr's, were then 0.77 eV off, or 0.43 without Cr on BN, which was 2.2 eV too low. Three more were stopped unfinished.", "properties": {"electron barrier": {"bar": "missed, with an error in a change of substrate of 0.63 eV, against a bar of 0.40 and 1.31 for predicting no change", "least_change_taken_as_resolved": "0.65 eV"}, "hole barrier": {"bar": "missed, with an error in a change of substrate of 0.80 eV, against a bar of 0.40 and 1.71 for predicting no change", "least_change_taken_as_resolved": "0.8 eV"}}, "failed": {"a barrier's change between two metals on one substrate": "an error of 0.44 eV, against a bar of 0.40 and 0.38 for predicting no change", "work of separation": "an error in a change of 1.04 J/m², against a bar of 0.45 and 0.54 for predicting no change"}}, "known_limit": "Against measurements of liquid metals on crystals with a gap, this method's works of separation did worse than predicting no change. They are those of ideal, clean faces, and can be many times the measured ones, above all on diamond, SiC and nitrides. Our DFT code often warns that a k-mesh, which is shifted off Γ, lacks the crystal's symmetry. For 107 bulk crystals with that warning, the HSE06 gaps were within 0.1 eV of VASP's. Its effect on the slabs is untested.", "warnings": ["Nothing tests how far the two crystals would react in time, or whether this interface could be grown. Other faces, endings or oxygen contents can give very different values."], "caution": "Some of these results are doubtful; see the notes after them.", "substrate": {"formula": "InSe", "space_group": "R3m", "lattice_lengths_A": [4.022, 4.022, 25.297], "face": "(0001)", "cells_in_the_ending": 1, "outer_planes_before_relaxing": "Se, In at 1.3 Å", "on_the_relaxed_bare_face": "each element's outermost atom lies at a depth of 0.0 Å for Se and 1.3 Å for In", "hse06_gap_eV": 1.12, "r2scan_rvv10_gap_without_spin_orbit_coupling_eV": 0.8, "spin_orbit_coupling_included": true, "bare_ionisation_energy_eV": 5.68, "bare_electron_affinity_eV": 4.55}, "film": {"formula": "IrGe", "space_group": "Pnma", "lattice_lengths_A": [5.56, 3.551, 6.255], "face": "(101)", "cells_in_the_ending": 1, "outer_planes_before_relaxing": "Ge, Ir₂Ge at 0.7 Å, Ir₂Ge at 2.5 Å", "on_the_relaxed_bare_face": "each element's outermost atom lies at a depth of 0.0 Å for Ge and 0.8 Å for Ir", "note": "The lattice lengths are the unstrained crystal's, and the bare levels the strained film's.", "bare_work_function_eV": 5.09}, "fit": "2 cells of IrGe(101) on 4 of InSe(0001), with [010] along [10-10], in 56.0 Å² and 96 atoms; the film is strained by −1.9% and −3.9% in the plane and +2.8% along its normal", "values": {"electron_barrier_eV": 0.04, "hole_barrier_eV": 1.08, "work_of_separation_J_per_m2": 0.38, "shortest_distance_across_A": 2.56, "interface_dipole_eV": 0.5}, "standard_errors": {"electron_barrier_eV": 0.2, "hole_barrier_eV": 0.2, "interface_dipole_eV": 0.2}, "definitions": {"electron_barrier_eV": "The substrate's conduction edge less the Fermi level.", "hole_barrier_eV": "The Fermi level less the substrate's valence edge.", "work_of_separation_J_per_m2": "The energy to part the interface into two relaxed slabs, with the film still strained.", "shortest_distance_across_A": "The shortest distance between an atom of the substrate and one of the film.", "interface_dipole_eV": "How far joining raises the film's levels against the substrate's, from where a common vacuum level puts them.", "standard_errors": "Rough allowances for tied endings, a field in a slab, charge in r²SCAN's bands or a semimetal's gap on the k-mesh. They aren't statistical, and leave out the method's own error."}, "search": ["the learned potential PET-MAD, with D3's dispersion, relaxed 32 placings, and has a work of separation of 0.42 J/m² for this one", "InSe ends, before relaxing and in one cell of its face, in Se, In at 1.3 Å", "IrGe ends, before relaxing and in one cell of its face, in Ge, Ir₂Ge at 0.7 Å, Ir₂Ge at 2.5 Å"], "other_endings": [], "bonding": "shortest distance across 2.56 Å (Ir–Se, the film's atom first); contacts within 1.17 times their covalent radii and 0.7 Å of both atoms' shortest: Ir–Se 1.8 per nm² at 2.56 Å", "structure": {"cell_A": [[0.0, 6.966, 0.0], [-8.044, 0.0, 0.0], [0.0, 0.0, 50.4]], "symbols": "Se In In Se Se In In Se Se In In Se Se In In Se Se In In Se Se In In Se Se In In Se Se In In Se Se In In Se Se In In Se Se In In Se Se In In Se Ge Ge Ir Ir Ir Ir Ge Ge Ge Ge Ir Ir Ir Ir Ge Ge Ge Ge Ir Ir Ir Ir Ge Ge Ge Ge Ir Ir Ir Ir Ge Ge Ge Ge Ir Ir Ir Ir Ge Ge Ge Ge Ir Ir Ir Ir Ge Ge", "substrate_atoms": 48, "positions_from_the_learned_potential_A": [[-2.01, 3.49, 7.07], [-4.02, 2.33, 8.34], [-4.02, 2.32, 11.14], [-0.0, 0.0, 12.41], [-4.02, 2.32, 15.51], [-2.01, 1.16, 16.78], [-2.01, 1.16, 19.57], [-4.02, 2.32, 20.84], [-2.01, 1.16, 23.95], [-4.03, 6.96, 25.18], [-5.96, 3.46, 28.05], [-2.04, 1.16, 29.07], [-4.02, 0.01, 7.07], [-6.03, 5.81, 8.34], [-6.03, 5.81, 11.14], [-2.01, 3.48, 12.41], [-6.03, 5.81, 15.51], [-4.02, 4.64, 16.78], [-4.02, 4.64, 19.57], [-6.03, 5.81, 20.84], [-4.02, 4.64, 23.95], [-6.04, 3.49, 25.23], [-7.99, 6.92, 28.01], [-4.01, 4.67, 29.41], [-6.03, 3.49, 7.07], [-8.04, 2.33, 8.34], [-0.0, 2.32, 11.14], [-4.02, 0.0, 12.41], [-0.0, 2.32, 15.51], [-6.03, 1.16, 16.78], [-6.03, 1.16, 19.57], [0.0, 2.32, 20.84], [-6.03, 1.16, 23.95], [-8.04, 6.95, 25.21], [-2.02, 3.59, 28.01], [-6.0, 1.12, 29.28], [-8.04, 0.01, 7.07], [-2.01, 5.81, 8.34], [-2.01, 5.81, 11.14], [-6.03, 3.48, 12.41], [-2.01, 5.81, 15.51], [-8.04, 4.64, 16.78], [0.0, 4.64, 19.57], [-2.01, 5.81, 20.84], [-0.0, 4.64, 23.95], [-2.01, 3.5, 25.21], [-4.08, 6.87, 27.94], [-7.99, 4.59, 29.45], [-0.86, 4.48, 43.33], [-4.28, 4.48, 42.85], [-2.53, 2.74, 42.6], [-6.65, 4.48, 42.44], [-4.82, 2.73, 40.94], [-0.93, 4.48, 40.84], [-7.24, 2.74, 40.76], [-2.54, 2.73, 40.07], [-4.57, 4.48, 39.17], [-7.89, 4.47, 38.52], [-6.21, 2.73, 38.38], [-2.25, 4.48, 38.32], [-0.35, 2.75, 36.67], [-4.48, 4.5, 36.57], [-2.77, 2.76, 36.45], [-6.08, 2.74, 35.84], [-0.02, 4.46, 34.9], [-3.48, 4.5, 34.15], [-1.69, 2.83, 34.15], [-5.88, 4.45, 33.92], [-3.99, 2.64, 32.55], [-0.03, 4.39, 32.01], [-6.31, 2.66, 32.08], [-1.79, 2.63, 31.67], [-0.86, 0.99, 43.33], [-4.28, 0.99, 42.85], [-2.53, 6.22, 42.6], [-6.65, 0.99, 42.44], [-4.82, 6.22, 40.94], [-0.93, 0.99, 40.84], [-7.24, 6.22, 40.76], [-2.54, 6.22, 40.07], [-4.57, 0.99, 39.17], [-7.89, 0.99, 38.52], [-6.21, 6.22, 38.38], [-2.25, 0.99, 38.32], [-0.33, 6.2, 36.66], [-4.41, 0.96, 36.59], [-2.73, 6.19, 36.44], [-6.08, 6.22, 35.77], [-0.1, 1.0, 34.95], [-3.34, 0.98, 34.25], [-1.64, 6.12, 34.12], [-5.82, 1.04, 34.1], [-4.02, 6.32, 32.52], [-0.06, 1.09, 32.48], [-6.42, 6.29, 32.24], [-1.71, 6.37, 31.7]], "relaxed_positions_A": [[-2.01, 3.49, 7.07], [-4.02, 2.33, 8.34], [-4.02, 2.32, 11.14], [0.0, 0.0, 12.41], [-4.02, 2.32, 15.51], [-2.01, 1.16, 16.78], [-2.01, 1.16, 19.57], [-4.02, 2.32, 20.84], [-2.01, 1.16, 23.95], [-4.03, 6.96, 25.2], [-5.95, 3.46, 28.05], [-2.01, 1.14, 29.07], [-4.02, 0.01, 7.07], [-6.03, 5.81, 8.34], [-6.03, 5.81, 11.14], [-2.01, 3.48, 12.41], [-6.03, 5.81, 15.51], [-4.02, 4.64, 16.78], [-4.02, 4.64, 19.57], [-6.03, 5.81, 20.84], [-4.02, 4.64, 23.95], [-6.03, 3.49, 25.23], [-7.96, 6.92, 28.01], [-3.99, 4.63, 29.4], [-6.03, 3.49, 7.07], [-8.04, 2.33, 8.34], [0.0, 2.32, 11.14], [-4.02, 0.0, 12.41], [0.0, 2.32, 15.51], [-6.03, 1.16, 16.78], [-6.03, 1.16, 19.57], [0.0, 2.32, 20.84], [-6.03, 1.16, 23.95], [-8.04, 6.95, 25.21], [-2.01, 3.56, 28.0], [-5.98, 1.12, 29.29], [-8.04, 0.01, 7.07], [-2.01, 5.81, 8.34], [-2.01, 5.81, 11.14], [-6.03, 3.48, 12.41], [-2.01, 5.81, 15.51], [-8.04, 4.64, 16.78], [0.0, 4.64, 19.57], [-2.01, 5.81, 20.84], [0.0, 4.64, 23.95], [-2.01, 3.5, 25.21], [-4.06, 6.86, 27.96], [-7.98, 4.6, 29.42], [-0.87, 4.55, 43.4], [-4.29, 4.55, 42.92], [-2.54, 2.81, 42.67], [-6.66, 4.55, 42.51], [-4.83, 2.8, 41.01], [-0.94, 4.55, 40.91], [-7.25, 2.81, 40.83], [-2.55, 2.81, 40.14], [-4.58, 4.55, 39.25], [-7.9, 4.54, 38.59], [-6.22, 2.8, 38.45], [-2.26, 4.55, 38.39], [-0.35, 2.89, 36.71], [-4.51, 4.56, 36.62], [-2.76, 2.85, 36.52], [-6.09, 2.81, 35.91], [-0.0, 4.54, 34.87], [-3.54, 4.54, 34.19], [-1.7, 2.96, 34.18], [-5.9, 4.51, 33.85], [-4.08, 2.65, 32.63], [-0.16, 4.55, 31.97], [-6.47, 2.69, 32.21], [-1.87, 2.71, 31.73], [-0.87, 1.07, 43.4], [-4.29, 1.06, 42.92], [-2.54, 6.29, 42.67], [-6.66, 1.07, 42.51], [-4.83, 6.29, 41.01], [-0.94, 1.06, 40.91], [-7.25, 6.29, 40.83], [-2.55, 6.29, 40.14], [-4.58, 1.06, 39.25], [-7.9, 1.06, 38.59], [-6.22, 6.29, 38.45], [-2.26, 1.06, 38.39], [-0.34, 6.19, 36.71], [-4.37, 1.06, 36.66], [-2.75, 6.25, 36.52], [-6.09, 6.29, 35.88], [-0.16, 1.06, 35.04], [-3.35, 1.07, 34.36], [-1.69, 6.14, 34.18], [-5.88, 1.09, 34.21], [-4.09, 6.43, 32.66], [-0.21, 1.07, 32.58], [-6.48, 6.39, 32.26], [-1.88, 6.4, 31.73]], "largest_force_eV_per_A": 0.055}, "notes_on_the_results": {"warnings": ["The Fermi level has reached r²SCAN's own conduction band, whose carriers hold it back, so the barriers are less sure. The edges are read just behind the relaxed atoms."]}, "run_times": ["structure search with the learned potential PET-MAD and D3 (96 atoms): 137 s on 16 vCPUs (AMD EPYC).", "r²SCAN+rVV10 potentials and edges of a bulk crystal in our DFT code (4 atoms): 8 s on 16 vCPUs (Intel Xeon).", "HSE06 band edges of a bulk crystal in our DFT code (4 atoms): 13 s on 16 vCPUs (AMD EPYC).", "r²SCAN+rVV10 relaxation of a slab in our DFT code, 3 runs (48 to 96 atoms): 27 to 701 s each on 16 vCPUs (AMD EPYC, Intel Xeon).", "r²SCAN+rVV10 single point of a slab in our DFT code, 3 runs (48 to 96 atoms): 64 to 588 s each on 16 vCPUs (AMD EPYC, Intel Xeon)."]}